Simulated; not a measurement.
{"formula": "RaYCuSe3", "space_group": "Cmcm", "property": "effective masses", "method": {"name": "r²SCAN+rVV10 without spin–orbit coupling or phonons, as the bare bands' conductivity masses, averaged over each edge's carriers at 300 K", "program": "The DFT code and BoltzTraP2 26.3.1", "known_error": "In our tests against HSE06 with spin–orbit coupling, r²SCAN's mean masses were 8% off for the electrons of 12 semiconductors and 13% off for the holes of nine, which were mostly too light."}, "notes": ["A carrier's mass is the harmonic mean over directions.", "The distance to the next band is the least at one k-point, among the states within 0.1 eV of the edge.", "Spin–orbit coupling on its heavy atoms can change the masses markedly.", "Coordinates of k are in the reciprocal axes of the conventional cell.", "The remaining notes are on the crystal's structure and ground state.", "Nearly all the compounds of Ra from which the hull is built are copies of like elements' compounds, so a missing competing phase is likelier than usual.", "r²SCAN+rVV10 puts Cu's and Ag's filled d levels too high, so such a compound's gap is typically 0.6 to 1.1 eV too narrow, and can close."], "structure": {"cell": {"a": 4.181, "b": 14.224, "c": 10.633}, "sites": [["Ra", "4c", 0, 0.2555, 0.25], ["Y", "4a", 0, 0, 0], ["Cu", "4c", 0, 0.5346, 0.25], ["Se", "4c", 0, 0.9369, 0.25], ["Se", "8f", 0, 0.3679, 0.5594]], "relaxed_in": "r²SCAN+rVV10", "starting_structure": "a guess, made by putting other elements into another crystal's structure, with its cell estimated from like compounds, by learned potentials and a fit to DFT's volumes"}, "values": {"electron_mass_mₑ": 0.54, "electron_masses_by_direction_mₑ": {"along a": 0.34, "along b": 0.71, "along c": 0.87}, "electron_density_of_states_mass_mₑ": 0.58, "effective_density_of_conduction_states_at_300_K_per_cm3": 1.1e+19, "conduction_bottom_at": "zone-boundary point k = (0, 1, 0)", "distance_to_the_next_conduction_band_eV": 0.47, "hole_mass_mₑ": 0.75, "hole_masses_by_direction_mₑ": {"along a": 0.39, "along c": 1.2, "along b": 1.7}, "hole_density_of_states_mass_mₑ": 0.84, "effective_density_of_valence_states_at_300_K_per_cm3": 1.9e+19, "valence_top_at": "Γ", "distance_to_the_next_valence_band_eV": 0.03}, "ground_state": {"method": "r²SCAN+rVV10", "program": "dft", "energy_above_hull_meV_per_atom": 0, "magnetic_order": "none"}, "run_times": {"this_property": ["r²SCAN+rVV10 single point with band energies, 6 runs (12 atoms, 48 k-points): from 22 s (bands at 42 k-points) to 88 s (bands at 320 k-points) on 16 vCPUs (Intel Xeon), summing to 5.2 min.", "BoltzTraP2, band interpolation and Boltzmann transport (12 atoms, 6 bands, 501 irreducible k-points): 10 s on 4 vCPUs (Intel Xeon).", "Together these used 85 vCPU-minutes."]}}